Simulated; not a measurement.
{"property": "local vibrational modes of a defect", "host": "Hf₀.₅Zr₀.₅O₂ in hafnia's polar orthorhombic form, with Hf and Zr in alternate (001) planes", "formula": "HfZrO4", "defect": "N on a site of O paired with W on a site of Hf", "symbol": "N_O–W_Hf", "charge": "0", "space_group_of_the_host": "Pc", "series": ["Local modes of N on a site of O paired with another defect, in Hf₀.₅Zr₀.₅O₂ in hafnia's polar orthorhombic form, with Hf and Zr in alternate (001) planes", "Local modes of N_O–W_Hf in Hf₀.₅Zr₀.₅O₂ in hafnia's polar orthorhombic form, with Hf and Zr in alternate (001) planes, by charge", "Local modes of N_O–W_Hf(0) across hosts"], "method": "Every value is calculated by DFT, and not measured, in the plane-wave PAW program VASP 6.6.1, and is in the meta-GGA r²SCAN unless it's under another method's name. The cell has 96 sites, on the lattice of r²SCAN in our DFT code, with one mean-value k-point, a cutoff of 500 eV and the PAW files Hf_sv_GW, N_GW_new, O_GW_new, W_sv_GW and Zr_sv_GW. Each run began with a rough one in PBEsol. The form and spin that it starts from were the lowest at this charge in HSE06, in a search of many sites, shapes and spins in our DFT code, on an earlier build, in which this charge is stable for some Fermi levels. That leaves out states whose carrier spreads into the host's bands. Such a search misses a lower form in about 4% of cases. r²SCAN relaxed that start, and moved the light atom (N#1) by ±0.02 Å along three axes. The other force constants began as the perfect supercell's in r²SCAN, with guessed springs for new bonds. Those that a local mode needs were then calculated, by further moves along it, until at least 95% of it lay along calculated moves. That analysis is by our own code. To compare methods, the screened hybrid HSE06 and the GGAs PBEsol and RPBE were each set to relax the defect in that cell, and to move it there along the highest of those modes, up to three (only the highest of a degenerate set), allowing for a small change in their shape. All keep that one lattice. Each method's own would change its values. There is no dispersion term, spin–orbit coupling, temperature or zero-point expansion of the lattice.", "lab_check": "For modes of heavier atoms, r²SCAN passed a check against 45 measured lines in semiconductors, with none in an oxide. It found no mode for one. Its harmonic values of the rest were 2.0% off on average and 9% at worst, and its changes between defects in one host were 8% off, with the right sign in 269 of the 270 that were over 3%. HSE06 was about 2% off, and PBEsol and RPBE 3 to 4% too low. Over both H and heavier atoms, 45 isotope shifts were 4.6% off. Most of the measured lines were read in abstracts, reviews and tables, and no mode in a gap of the host's bands was among them.", "known_error": "In 95 defects in oxides, nitrides and other crystals with wide gaps, a cell of about twice this size changed local modes by 0.5% on average and 2.6% at most, but for one that relaxed otherwise. A 2×2×2 k-mesh changed those of about 120 defects by 0.2% on average and 3% at most. Harder PAW files at 950 eV changed 115 defects' modes by 0.5% on average and 7% at most. Moving every atom changed three defects' by at most 0.2%. A mode near a band's edge can count as local in one cell and not in another, and one can be missed if it's weakly localised, above all in a gap, or if it lies mostly on a displaced neighbour. Under 1,000 cm⁻¹ HSE06's values, which come from its forces, are now and then rough. ", "definitions": "A local mode here lies outside the perfect crystal's phonon bands (over 1% above their top, or in a gap and 2.5% clear of them), and has at least 30% of its kinetic energy on the light atoms and their neighbours. The defect's other atoms may have modes of their own, which are given apart, and only where they were calculated and lie over 2% above the bands. The point group is that of the atoms within about 3 Å of the defect, to 0.05 Å. Modes that it makes degenerate are given as one, at their mean, since the cell's shape and its k-points can split them, and can lower the point group too. Wavenumbers are harmonic unless they're called anharmonic, and are for each element's commonest isotope. Whether a mode shows in infrared absorption or Raman scattering isn't calculated. A light atom's force constants and own wavenumbers are with every other atom held, along its three principal axes, and aren't lines of a spectrum. Its quartiles are those of the wavenumbers among which its kinetic energy along that axis is shared once all atoms move. Inside the host's bands these are rough, since they rest mostly on the perfect crystal's force constants, and are no sharp lines. A small v is a vacancy.", "structure_in_r²SCAN": {"shape": "One N lies on a 3-fold site of O, with 1 W at 1.78 Å, 1 Hf at 2.25 Å, 1 Zr at 2.33 Å and 7 O at 2.67 to 2.91 Å. One W lies on a 7-fold site of Hf, with 1 N at 1.78 Å and 6 O at 2.00 to 2.72 Å. Those two atoms are 1.78 Å apart.", "point_group": "C1", "atoms_Å": {"N#1": "0.000 0.000 0.000", "W#2": "0.971 -1.313 0.706", "Hf#3": "-1.786 1.191 0.660", "Zr#4": "0.538 1.189 -1.933", "O#5": "-0.710 2.504 -0.615", "O#6": "-2.669 -0.488 -0.063", "O#7": "2.690 -0.524 0.009"}, "largest_force_left_eV/Å": 0.008}, "electrons_in_r²SCAN": {"net_spin_μB": 1, "moments_in_the_atoms'_spheres_μB": {"W#2": 0.84}, "least_gap_within_one_spin_at_the_k_point_eV": 1.36, "energies_of_other_net_spins_above_it_unrelaxed_eV": {"3 μB": 3.51}}, "top_of_the_host's_phonon_bands_in_r²SCAN": "784 cm⁻¹, from the force constants of a perfect cell of 144 sites. Those lack the long-range field of the longest longitudinal optical waves, which may lie higher, or in a gap. Without that field a gap among the optical bands can also close, and a mode in it then isn't listed.", "local_modes": [{"r²SCAN_wavenumber_cm⁻¹": 967, "degeneracy": 1, "lies": "23% above the host's phonon bands", "motion": "It mainly stretches W#2–N#1.", "shares_of_its_kinetic_energy": {"N#1": 0.87, "W#2": 0.04}, "moves_for_a_longest_of_1": {"N#1": "-0.58 0.73 -0.37", "W#2": "0.03 -0.04 0.02", "O#5": "0.02 -0.09 0.03", "O#6": "0.06 0.06 0.01", "O#7": "0.09 0.06 -0.02"}, "changes_of_bonds_with_those_moves": {"N#1–W#2": 1.06, "N#1–Hf#3": -0.74, "N#1–Zr#4": -0.54, "N#1–O#5": -1.01, "N#1–O#6": -0.52, "N#1–O#7": 0.78}, "isotopes_in_r²SCAN": [{"change": "¹⁵N in place of ¹⁴N at N#1", "wavenumber_cm⁻¹": 939, "shift_cm⁻¹": -28.3}], "by_method_cm⁻¹": {"r²SCAN": 967, "HSE06": 991, "PBEsol": 936, "RPBE": 944}, "methods'_range_as_%_of_their_mean": 5.7}], "light_atoms_in_r²SCAN": [{"atom": "N#1", "neighbours_Å": {"W#2": 1.779, "Hf#3": 2.245, "Zr#4": 2.332, "O#5": 2.675, "O#6": 2.714, "O#7": 2.74}, "principal_axes": [{"axis": "-0.58 0.73 -0.37", "force_constant_eV/Å²": 43.4, "own_wavenumber_cm⁻¹": 918, "quartiles_cm⁻¹": [970, 970, 970]}, {"axis": "0.74 0.28 -0.61", "force_constant_eV/Å²": 9.68, "own_wavenumber_cm⁻¹": 433, "quartiles_cm⁻¹": [370, 420, 480]}, {"axis": "0.34 0.63 0.70", "force_constant_eV/Å²": 6.04, "own_wavenumber_cm⁻¹": 342, "quartiles_cm⁻¹": [260, 300, 390]}]}], "bonds_by_method_Å": {"N#1–W#2": {"r²SCAN": 1.779, "HSE06": 1.768, "PBEsol": 1.79, "RPBE": 1.791}}, "host_crystal": {"primitive_cell_Å": ["0.0000 5.0511 0.0000", "-0.0077 0.0000 5.0781", "5.2654 0.0000 -0.0080"], "supercell_matrices": {"96 sites": [[0, 0, 2], [1, 2, 0], [-2, 0, 1]]}}, "run_times": ["r²SCAN relaxation, force constants and local modes, in VASP, in the small cell (96 atoms): 4,421 s on 16 vCPUs (Intel Xeon).", "HSE06 relaxation and displacements, in VASP, in the small cell (96 atoms): 30,496 s on 32 vCPUs (AMD EPYC).", "PBEsol relaxation and displacements, in VASP, in the small cell (96 atoms): 1,164 s on 16 vCPUs (AMD EPYC).", "RPBE relaxation and displacements, in VASP, in the small cell (96 atoms): 2,773 s on 16 vCPUs (Intel Xeon).", "r²SCAN single point at another spin, in VASP, in the small cell (96 atoms): 469 s on 16 vCPUs (Intel Xeon)."]}